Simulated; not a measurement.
{"series": "Diffusion of Sn in place of Ni, with one Ni vacancy, along grain boundaries of NiSi (MnP type)", "what_changes": "the boundary", "about": "These values are gathered from the members' own records, and the series may have further members that aren't given here. A pair of members is compared in the methods that have both. The methods disagree on it if two put it in opposite orders, each by more than any stated margin, and it's otherwise too close to tell if one is within that margin. Signs are counted likewise. A percentage is null where the mean size is within the margin. Agreement between methods doesn't show that they're right.", "quantities": [{"quantity": "migration barrier in the easiest direction, in eV", "methods_and_checks": ["r²SCAN forms and saddles in the DFT code, from a learned potential's search, with the other methods as single points on those structures, scaled to their own lattices. They're at 0 K, with one defect in a small periodic cell. Each migration barrier counts from the lowest state in its own cell, so a boundary that binds the mover can have a higher one than the crystal and still carry more. A migration barrier leaves out the cost of forming the defect. Antisites weren't sought beside a guest, while one of the host's own defects stands for any small group that was found with that atom less or more. Too few measurements could be compared to pass or fail our migration barriers in conducting compounds. The mean error of r²SCAN was 1.56 eV for 3 loosely measured activation energies of guests in films of TiN (205% of their size, with all of ours too high). Such measurements disagree widely, and a film may have open gaps between its grains."], "members": [{"member": "(011) twin boundary", "note": "At the boundary its lowest form is Si on Ni, Sn on Si and an empty site of Ni, which in r²SCAN is 0.98 eV under the lowest listed one with no antisite. In the perfect crystal its lowest form is Si on Ni, Sn on Si and an empty site of Ni, which in r²SCAN is 0.79 eV under the lowest listed one with no antisite. For Sn in place of Ni, with one Ni vacancy, at the boundary: its lowest form has an atom on another element's site, and might come apart. Such forms weren't sought systematically, so other cells may have one that was missed. In r²SCAN, at the relaxations' settings, it lies 0.51 eV under the lowest relaxed form with none, from which its barriers would be that much lower. For Sn in place of Ni, with one Ni vacancy, at the boundary: its route along [100] passes a form with an atom on another element's site, and such routes weren't sought systematically.", "r²SCAN": 1.83, "PBEsol": 1.8, "RPBE": 1.56}, {"member": "(101) twin boundary", "note": "In the perfect crystal its lowest form is Si on Ni, Sn on Si and an empty site of Ni, which in r²SCAN is 0.79 eV under the lowest listed one with no antisite. For Sn in place of Ni, with one Ni vacancy, at the boundary: its route along [010] passes a form with an atom on another element's site, and such routes weren't sought systematically. At the boundary a lone Ni vacancy's lowest route passes through antisites in r²SCAN. Those weren't sought systematically beside the guest, so the guest's barrier may be too high, and its values don't compare with that vacancy's.", "r²SCAN": 1.84, "PBEsol": 1.86, "RPBE": 1.69}, {"member": "(110) twin boundary", "note": "At the boundary its lowest form is Si on Ni and an empty site of Ni, which in r²SCAN is 1.27 eV under the lowest listed one with no antisite. In the perfect crystal its lowest form is Si on Ni, Sn on Si and an empty site of Ni, which in r²SCAN is 0.79 eV under the lowest listed one with no antisite. For Sn in place of Ni, with one Ni vacancy, at the boundary: in this narrow cell it can travel through its periodic image, by a closed row of displaced atoms or by leaving a part of itself behind, which is no lone defect's route. Such forms, and the hops whose proposed paths do so, were set aside. For Sn in place of Ni, with one Ni vacancy, at the boundary: its lowest form has an atom on another element's site, and might come apart. Such forms weren't sought systematically, so other cells may have one that was missed. In r²SCAN, at the relaxations' settings, it lies 0.31 eV under the lowest relaxed form with none, from which its barriers would be that much lower. For Sn in place of Ni, with one Ni vacancy, at the boundary: its route along [001] passes a form with an atom on another element's site, and such routes weren't sought systematically.", "r²SCAN": 2.5, "PBEsol": 2.49, "RPBE": 2.21}], "agreement": {"margin": 0.05, "all methods": {"on_each_member's_sign": {"agree": 3, "disagree": 0}, "on_each_pair's_order": {"agree": 2, "disagree": 0, "too_close_to_tell": 1}}, "PBEsol against r²SCAN": {"on_each_member's_sign": {"agree": 3, "disagree": 0}, "on_each_pair's_order": {"agree": 2, "disagree": 0, "too_close_to_tell": 1}, "mean_difference": -0.00667, "mean_absolute_difference_as_percent_of_the_mean_size": 1.0, "mean_absolute_difference_in_changes_between_members_as_percent_of_their_mean_size": 7.5}, "RPBE against r²SCAN": {"on_each_member's_sign": {"agree": 3, "disagree": 0}, "on_each_pair's_order": {"agree": 2, "disagree": 0, "too_close_to_tell": 1}, "mean_difference": -0.237, "mean_absolute_difference_as_percent_of_the_mean_size": 11.5, "mean_absolute_difference_in_changes_between_members_as_percent_of_their_mean_size": 20.9}}}, {"quantity": "segregation energy of the lowest state, in eV (negative where it's bound)", "methods_and_checks": ["r²SCAN forms and saddles in the DFT code, from a learned potential's search, with the other methods as single points on those structures, scaled to their own lattices. They're at 0 K, with one defect in a small periodic cell. Each migration barrier counts from the lowest state in its own cell, so a boundary that binds the mover can have a higher one than the crystal and still carry more. A migration barrier leaves out the cost of forming the defect. Antisites weren't sought beside a guest, while one of the host's own defects stands for any small group that was found with that atom less or more. Too few measurements could be compared to pass or fail our migration barriers in conducting compounds. The mean error of r²SCAN was 1.56 eV for 3 loosely measured activation energies of guests in films of TiN (205% of their size, with all of ours too high). Such measurements disagree widely, and a film may have open gaps between its grains. "], "members": [{"member": "(011) twin boundary", "note": "At the boundary its lowest form is Si on Ni, Sn on Si and an empty site of Ni, which in r²SCAN is 0.98 eV under the lowest listed one with no antisite. In the perfect crystal its lowest form is Si on Ni, Sn on Si and an empty site of Ni, which in r²SCAN is 0.79 eV under the lowest listed one with no antisite. For Sn in place of Ni, with one Ni vacancy, at the boundary: its lowest form has an atom on another element's site, and might come apart. Such forms weren't sought systematically, so other cells may have one that was missed. In r²SCAN, at the relaxations' settings, it lies 0.51 eV under the lowest relaxed form with none, from which its barriers would be that much lower. For Sn in place of Ni, with one Ni vacancy, at the boundary: its route along [100] passes a form with an atom on another element's site, and such routes weren't sought systematically. For Sn in place of Ni, with one Ni vacancy, in the perfect crystal: its lowest form has an atom on another element's site, and might come apart. Such forms weren't sought systematically, so other cells may have one that was missed. In r²SCAN, at the relaxations' settings, it lies 0.79 eV under the lowest relaxed form with none, from which its barriers would be that much lower. Its routes don't pass that form, so its barriers assume equilibrium between the forms, and leaving it may take more.", "r²SCAN": -0.8, "PBEsol": -0.71, "RPBE": -0.67}, {"member": "(101) twin boundary", "note": "In the perfect crystal its lowest form is Si on Ni, Sn on Si and an empty site of Ni, which in r²SCAN is 0.79 eV under the lowest listed one with no antisite. For Sn in place of Ni, with one Ni vacancy, at the boundary: its route along [010] passes a form with an atom on another element's site, and such routes weren't sought systematically. For Sn in place of Ni, with one Ni vacancy, in the perfect crystal: its lowest form has an atom on another element's site, and might come apart. Such forms weren't sought systematically, so other cells may have one that was missed. In r²SCAN, at the relaxations' settings, it lies 0.79 eV under the lowest relaxed form with none, from which its barriers would be that much lower. Its routes don't pass that form, so its barriers assume equilibrium between the forms, and leaving it may take more. At the boundary a lone Ni vacancy's lowest route passes through antisites in r²SCAN. Those weren't sought systematically beside the guest, so the guest's barrier may be too high, and its values don't compare with that vacancy's.", "r²SCAN": -2.73, "PBEsol": -2.51, "RPBE": -2.3}, {"member": "(110) twin boundary", "note": "At the boundary its lowest form is Si on Ni and an empty site of Ni, which in r²SCAN is 1.27 eV under the lowest listed one with no antisite. In the perfect crystal its lowest form is Si on Ni, Sn on Si and an empty site of Ni, which in r²SCAN is 0.79 eV under the lowest listed one with no antisite. For Sn in place of Ni, with one Ni vacancy, at the boundary: in this narrow cell it can travel through its periodic image, by a closed row of displaced atoms or by leaving a part of itself behind, which is no lone defect's route. Such forms, and the hops whose proposed paths do so, were set aside. For Sn in place of Ni, with one Ni vacancy, at the boundary: its lowest form has an atom on another element's site, and might come apart. Such forms weren't sought systematically, so other cells may have one that was missed. In r²SCAN, at the relaxations' settings, it lies 0.31 eV under the lowest relaxed form with none, from which its barriers would be that much lower. For Sn in place of Ni, with one Ni vacancy, at the boundary: its route along [001] passes a form with an atom on another element's site, and such routes weren't sought systematically. For Sn in place of Ni, with one Ni vacancy, in the perfect crystal: its lowest form has an atom on another element's site, and might come apart. Such forms weren't sought systematically, so other cells may have one that was missed. In r²SCAN, at the relaxations' settings, it lies 0.79 eV under the lowest relaxed form with none, from which its barriers would be that much lower. Its routes don't pass that form, so its barriers assume equilibrium between the forms, and leaving it may take more.", "r²SCAN": -1.15, "PBEsol": -1.08, "RPBE": -1.04}], "agreement": {"margin": 0.05, "all methods": {"on_each_member's_sign": {"agree": 3, "disagree": 0}, "on_each_pair's_order": {"agree": 3, "disagree": 0}}, "PBEsol against r²SCAN": {"on_each_member's_sign": {"agree": 3, "disagree": 0}, "on_each_pair's_order": {"agree": 3, "disagree": 0}, "mean_difference": 0.127, "mean_absolute_difference_as_percent_of_the_mean_size": 8.1, "mean_absolute_difference_in_changes_between_members_as_percent_of_their_mean_size": 7.8}, "RPBE against r²SCAN": {"on_each_member's_sign": {"agree": 3, "disagree": 0}, "on_each_pair's_order": {"agree": 3, "disagree": 0}, "mean_difference": 0.223, "mean_absolute_difference_as_percent_of_the_mean_size": 14.3, "mean_absolute_difference_in_changes_between_members_as_percent_of_their_mean_size": 16.6}}}, {"quantity": "migration barrier in the easiest direction less the perfect crystal's, in eV", "methods_and_checks": ["r²SCAN forms and saddles in the DFT code, from a learned potential's search, with the other methods as single points on those structures, scaled to their own lattices. They're at 0 K, with one defect in a small periodic cell. Each migration barrier counts from the lowest state in its own cell, so a boundary that binds the mover can have a higher one than the crystal and still carry more. A migration barrier leaves out the cost of forming the defect. Antisites weren't sought beside a guest, while one of the host's own defects stands for any small group that was found with that atom less or more. Too few measurements could be compared to pass or fail our migration barriers in conducting compounds. The mean error of r²SCAN was 1.56 eV for 3 loosely measured activation energies of guests in films of TiN (205% of their size, with all of ours too high). Such measurements disagree widely, and a film may have open gaps between its grains."], "members": [{"member": "(011) twin boundary", "note": "At the boundary its lowest form is Si on Ni, Sn on Si and an empty site of Ni, which in r²SCAN is 0.98 eV under the lowest listed one with no antisite. In the perfect crystal its lowest form is Si on Ni, Sn on Si and an empty site of Ni, which in r²SCAN is 0.79 eV under the lowest listed one with no antisite. For Sn in place of Ni, with one Ni vacancy, at the boundary: its lowest form has an atom on another element's site, and might come apart. Such forms weren't sought systematically, so other cells may have one that was missed. In r²SCAN, at the relaxations' settings, it lies 0.51 eV under the lowest relaxed form with none, from which its barriers would be that much lower. For Sn in place of Ni, with one Ni vacancy, at the boundary: its route along [100] passes a form with an atom on another element's site, and such routes weren't sought systematically. For Sn in place of Ni, with one Ni vacancy, in the perfect crystal: its lowest form has an atom on another element's site, and might come apart. Such forms weren't sought systematically, so other cells may have one that was missed. In r²SCAN, at the relaxations' settings, it lies 0.79 eV under the lowest relaxed form with none, from which its barriers would be that much lower. Its routes don't pass that form, so its barriers assume equilibrium between the forms, and leaving it may take more.", "r²SCAN": -0.65, "PBEsol": -0.66, "RPBE": -0.64}, {"member": "(101) twin boundary", "note": "In the perfect crystal its lowest form is Si on Ni, Sn on Si and an empty site of Ni, which in r²SCAN is 0.79 eV under the lowest listed one with no antisite. For Sn in place of Ni, with one Ni vacancy, at the boundary: its route along [010] passes a form with an atom on another element's site, and such routes weren't sought systematically. For Sn in place of Ni, with one Ni vacancy, in the perfect crystal: its lowest form has an atom on another element's site, and might come apart. Such forms weren't sought systematically, so other cells may have one that was missed. In r²SCAN, at the relaxations' settings, it lies 0.79 eV under the lowest relaxed form with none, from which its barriers would be that much lower. Its routes don't pass that form, so its barriers assume equilibrium between the forms, and leaving it may take more. At the boundary a lone Ni vacancy's lowest route passes through antisites in r²SCAN. Those weren't sought systematically beside the guest, so the guest's barrier may be too high, and its values don't compare with that vacancy's.", "r²SCAN": -0.64, "PBEsol": -0.6, "RPBE": -0.51}, {"member": "(110) twin boundary", "note": "At the boundary its lowest form is Si on Ni and an empty site of Ni, which in r²SCAN is 1.27 eV under the lowest listed one with no antisite. In the perfect crystal its lowest form is Si on Ni, Sn on Si and an empty site of Ni, which in r²SCAN is 0.79 eV under the lowest listed one with no antisite. For Sn in place of Ni, with one Ni vacancy, at the boundary: in this narrow cell it can travel through its periodic image, by a closed row of displaced atoms or by leaving a part of itself behind, which is no lone defect's route. Such forms, and the hops whose proposed paths do so, were set aside. For Sn in place of Ni, with one Ni vacancy, at the boundary: its lowest form has an atom on another element's site, and might come apart. Such forms weren't sought systematically, so other cells may have one that was missed. In r²SCAN, at the relaxations' settings, it lies 0.31 eV under the lowest relaxed form with none, from which its barriers would be that much lower. For Sn in place of Ni, with one Ni vacancy, at the boundary: its route along [001] passes a form with an atom on another element's site, and such routes weren't sought systematically. For Sn in place of Ni, with one Ni vacancy, in the perfect crystal: its lowest form has an atom on another element's site, and might come apart. Such forms weren't sought systematically, so other cells may have one that was missed. In r²SCAN, at the relaxations' settings, it lies 0.79 eV under the lowest relaxed form with none, from which its barriers would be that much lower. Its routes don't pass that form, so its barriers assume equilibrium between the forms, and leaving it may take more.", "r²SCAN": 0.02, "PBEsol": 0.04, "RPBE": 0.0}], "agreement": {"margin": 0.05, "all methods": {"on_each_member's_sign": {"agree": 2, "disagree": 0, "too_close_to_tell": 1}, "on_each_pair's_order": {"agree": 2, "disagree": 0, "too_close_to_tell": 1}}, "PBEsol against r²SCAN": {"on_each_member's_sign": {"agree": 2, "disagree": 0, "too_close_to_tell": 1}, "on_each_pair's_order": {"agree": 2, "disagree": 0, "too_close_to_tell": 1}, "mean_difference": 0.0167, "mean_absolute_difference_as_percent_of_the_mean_size": 5.3, "mean_absolute_difference_in_changes_between_members_as_percent_of_their_mean_size": 7.5}, "RPBE against r²SCAN": {"on_each_member's_sign": {"agree": 2, "disagree": 0, "too_close_to_tell": 1}, "on_each_pair's_order": {"agree": 2, "disagree": 0, "too_close_to_tell": 1}, "mean_difference": 0.04, "mean_absolute_difference_as_percent_of_the_mean_size": 12.2, "mean_absolute_difference_in_changes_between_members_as_percent_of_their_mean_size": 22.4}}}, {"quantity": "activation energy of that mover's dilute flux in the easiest direction less the perfect crystal's, in eV (with the segregation energy counted)", "methods_and_checks": ["r²SCAN forms and saddles in the DFT code, from a learned potential's search, with the other methods as single points on those structures, scaled to their own lattices. They're at 0 K, with one defect in a small periodic cell. Each migration barrier counts from the lowest state in its own cell, so a boundary that binds the mover can have a higher one than the crystal and still carry more. A migration barrier leaves out the cost of forming the defect. Antisites weren't sought beside a guest, while one of the host's own defects stands for any small group that was found with that atom less or more. Too few measurements could be compared to pass or fail our migration barriers in conducting compounds. The mean error of r²SCAN was 1.56 eV for 3 loosely measured activation energies of guests in films of TiN (205% of their size, with all of ours too high). Such measurements disagree widely, and a film may have open gaps between its grains. "], "members": [{"member": "(011) twin boundary", "note": "At the boundary its lowest form is Si on Ni, Sn on Si and an empty site of Ni, which in r²SCAN is 0.98 eV under the lowest listed one with no antisite. In the perfect crystal its lowest form is Si on Ni, Sn on Si and an empty site of Ni, which in r²SCAN is 0.79 eV under the lowest listed one with no antisite. For Sn in place of Ni, with one Ni vacancy, at the boundary: its lowest form has an atom on another element's site, and might come apart. Such forms weren't sought systematically, so other cells may have one that was missed. In r²SCAN, at the relaxations' settings, it lies 0.51 eV under the lowest relaxed form with none, from which its barriers would be that much lower. For Sn in place of Ni, with one Ni vacancy, at the boundary: its route along [100] passes a form with an atom on another element's site, and such routes weren't sought systematically. For Sn in place of Ni, with one Ni vacancy, in the perfect crystal: its lowest form has an atom on another element's site, and might come apart. Such forms weren't sought systematically, so other cells may have one that was missed. In r²SCAN, at the relaxations' settings, it lies 0.79 eV under the lowest relaxed form with none, from which its barriers would be that much lower. Its routes don't pass that form, so its barriers assume equilibrium between the forms, and leaving it may take more.", "r²SCAN": -1.46, "PBEsol": -1.36, "RPBE": -1.31}, {"member": "(101) twin boundary", "note": "In the perfect crystal its lowest form is Si on Ni, Sn on Si and an empty site of Ni, which in r²SCAN is 0.79 eV under the lowest listed one with no antisite. For Sn in place of Ni, with one Ni vacancy, at the boundary: its route along [010] passes a form with an atom on another element's site, and such routes weren't sought systematically. For Sn in place of Ni, with one Ni vacancy, in the perfect crystal: its lowest form has an atom on another element's site, and might come apart. Such forms weren't sought systematically, so other cells may have one that was missed. In r²SCAN, at the relaxations' settings, it lies 0.79 eV under the lowest relaxed form with none, from which its barriers would be that much lower. Its routes don't pass that form, so its barriers assume equilibrium between the forms, and leaving it may take more. At the boundary a lone Ni vacancy's lowest route passes through antisites in r²SCAN. Those weren't sought systematically beside the guest, so the guest's barrier may be too high, and its values don't compare with that vacancy's.", "r²SCAN": -3.37, "PBEsol": -3.1, "RPBE": -2.82}, {"member": "(110) twin boundary", "note": "At the boundary its lowest form is Si on Ni and an empty site of Ni, which in r²SCAN is 1.27 eV under the lowest listed one with no antisite. In the perfect crystal its lowest form is Si on Ni, Sn on Si and an empty site of Ni, which in r²SCAN is 0.79 eV under the lowest listed one with no antisite. For Sn in place of Ni, with one Ni vacancy, at the boundary: in this narrow cell it can travel through its periodic image, by a closed row of displaced atoms or by leaving a part of itself behind, which is no lone defect's route. Such forms, and the hops whose proposed paths do so, were set aside. For Sn in place of Ni, with one Ni vacancy, at the boundary: its lowest form has an atom on another element's site, and might come apart. Such forms weren't sought systematically, so other cells may have one that was missed. In r²SCAN, at the relaxations' settings, it lies 0.31 eV under the lowest relaxed form with none, from which its barriers would be that much lower. For Sn in place of Ni, with one Ni vacancy, at the boundary: its route along [001] passes a form with an atom on another element's site, and such routes weren't sought systematically. For Sn in place of Ni, with one Ni vacancy, in the perfect crystal: its lowest form has an atom on another element's site, and might come apart. Such forms weren't sought systematically, so other cells may have one that was missed. In r²SCAN, at the relaxations' settings, it lies 0.79 eV under the lowest relaxed form with none, from which its barriers would be that much lower. Its routes don't pass that form, so its barriers assume equilibrium between the forms, and leaving it may take more.", "r²SCAN": -1.13, "PBEsol": -1.04, "RPBE": -1.04}], "agreement": {"margin": 0.05, "all methods": {"on_each_member's_sign": {"agree": 3, "disagree": 0}, "on_each_pair's_order": {"agree": 3, "disagree": 0}}, "PBEsol against r²SCAN": {"on_each_member's_sign": {"agree": 3, "disagree": 0}, "on_each_pair's_order": {"agree": 3, "disagree": 0}, "mean_difference": 0.153, "mean_absolute_difference_as_percent_of_the_mean_size": 7.7, "mean_absolute_difference_in_changes_between_members_as_percent_of_their_mean_size": 8.0}, "RPBE against r²SCAN": {"on_each_member's_sign": {"agree": 3, "disagree": 0}, "on_each_pair's_order": {"agree": 3, "disagree": 0}, "mean_difference": 0.263, "mean_absolute_difference_as_percent_of_the_mean_size": 13.3, "mean_absolute_difference_in_changes_between_members_as_percent_of_their_mean_size": 20.5}}}]}